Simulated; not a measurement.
{"property": "segregation of a dopant, solute or vacancy to a planar fault", "host": "Ru", "host_structure": "hcp", "fault": "coherent twin boundary on (1 0 -1 1)", "guest": "Cr on a site of Ru", "series": ["Guests on sites of Ru at the coherent twin boundary on (1 0 -1 1) in hcp Ru"], "definition": "A segregation energy is that of the cell with the guest at a site, less that with it at the reference, 8.4 Å from the fault's middle. A negative one means that the fault binds the guest. The crystal is mirrored across the boundary.", "method": "r²SCAN, with plane waves and PAW, in a fixed periodic cell of 252 sites, in which the faults lie 19 Å apart and the guest 9.7 Å from its images. The learned potential PET-MAD, which knows no charge, relaxed 15 starts, with the guest or its neighbours pushed off each site. r²SCAN relaxed every atom, from each ideal site, keeping each start's symmetry. The plane waves faded out smoothly about a cutoff of 480 eV, with Gaussian smearing of 0.2 eV, and energies are taken to zero width. It was relaxed on 4×3×1 k-points, and its energy is on 7×6×1 (generalised). The DFT code's search for lower electronic states ran on each final structure, on the coarser mesh, and included magnetic ones. PBEsol and RPBE repeated the main sites as single points on r²SCAN's structures, at 390 and 390 eV. The structures were scaled by 0.996 for PBEsol and 1.011 for RPBE, which brings the pure host to that functional's own volume. There is no spin–orbit coupling, and no vibration or temperature. Neighbours are listed out to 3.22 Å, or to 1.22 times the nearest one's distance if that is more.", "known_errors": "These segregation energies haven't been checked against measurements. Wider or longer cells, or denser k-meshes, moved the energies of ten substitutional solutes in nonmagnetic elemental metals by 0.005 eV (5%) on average, and at most by 0.02. Larger cells weren't tried in compounds. A search with three times the starts and no symmetry changed one of 13 cases drawn at random, none of them an interstitial, by over 0.01 eV. That was Ni in TiN, by 0.06, which can leave its site in several directions. A metal's expansion is an estimate, corrected by the finer mesh's stress and a guessed stiffness, and can differ by 0.05 Å from its relaxed structure's.", "doubts": ["Some of these results are doubtful; see the notes after them."], "segregation_energy_on_the_tighter_site_in_the_fault's_middle_plane_eV": {"r2SCAN": -0.216, "PBEsol": -0.271, "RPBE": -0.239}, "agreement": "The methods agree on the sign. They span 0.055, or 23% of their mean size.", "sites": [{"height_ang": 0.0, "segregation_energy_eV": {"r2SCAN": -0.216, "PBEsol": -0.271, "RPBE": -0.239}, "r2SCAN": {"without_the_guest": {"neighbours_ang": "2 Ru at 2.526, 4 Ru at 2.610, 2 Ru at 2.617, 1 Ru at 2.623, 2 Ru at 2.704", "bader_charge_e": 0.0}, "neighbours_ang": "2 Ru at 2.471, 2 Ru at 2.588, 4 Ru at 2.603, 1 Ru at 2.617, 2 Ru at 2.693", "move_off_the_site_ang": 0.01, "bader_charge_e": 0.83, "moment_muB": 1.47, "segregation_on_the_coarser_mesh_eV": -0.235}}, {"height_ang": 0.0, "segregation_energy_eV": {"r2SCAN": -0.001, "PBEsol": 0.091, "RPBE": 0.071}, "r2SCAN": {"without_the_guest": {"neighbours_ang": "2 Ru at 2.617, 1 Ru at 2.623, 2 Ru at 2.704, 4 Ru at 2.726, 4 Ru at 2.886", "bader_charge_e": 0.0}, "neighbours_ang": "2 Ru at 2.604, 1 Ru at 2.613, 2 Ru at 2.699, 4 Ru at 2.729, 4 Ru at 2.888", "move_off_the_site_ang": 0.01, "bader_charge_e": 0.87, "moment_muB": 2.22, "segregation_on_the_coarser_mesh_eV": -0.017}}, {"height_ang": -1.89, "segregation_energy_eV": {"r2SCAN": -0.021}, "r2SCAN": {"without_the_guest": {"neighbours_ang": "3 Ru at 2.609, 1 Ru at 2.675, 2 Ru at 2.685, 2 Ru at 2.704, 2 Ru at 2.716, 2 Ru at 2.726", "bader_charge_e": -0.01}, "neighbours_ang": "1 Ru at 2.574, 2 Ru at 2.603, 1 Ru at 2.663, 2 Ru at 2.686, 4 Ru at 2.698, 2 Ru at 2.724", "move_off_the_site_ang": 0.02, "bader_charge_e": 0.85, "moment_muB": 1.98, "segregation_on_the_coarser_mesh_eV": -0.033}}, {"height_ang": -8.07, "segregation_energy_eV": {"r2SCAN": 0.016}, "r2SCAN": {"without_the_guest": {"neighbours_ang": "6 Ru at 2.642, 6 Ru at 2.705", "bader_charge_e": 0.0}, "neighbours_ang": "5 Ru at 2.631, 1 Ru at 2.634, 6 Ru at 2.697", "move_off_the_site_ang": 0.0, "bader_charge_e": 0.85, "moment_muB": 1.9, "segregation_on_the_coarser_mesh_eV": 0.014}}, {"height_ang": -8.41, "role": "the reference", "stands_at_eV": 0.0, "r2SCAN": {"without_the_guest": {"neighbours_ang": "6 Ru at 2.643, 4 Ru at 2.702, 2 Ru at 2.705", "bader_charge_e": 0.0}, "neighbours_ang": "5 Ru at 2.632, 1 Ru at 2.635, 2 Ru at 2.690, 4 Ru at 2.698", "move_off_the_site_ang": 0.0, "bader_charge_e": 0.86, "moment_muB": 1.89}}], "relaxation_volume_at_the_reference_from_the_cell's_pressure_r2SCAN_ang3": -0.9, "clean_fault_r2SCAN": {"energy_mJ_per_m2": 589, "expansion_along_the_normal_ang": 0.06, "volume_for_each_site_ang3": 13.55}, "perfect_crystal_r2SCAN": {"space_group": "P6_3/mmc (194)", "unstrained_cell_to_which_the_indices_refer": {"a_ang": 2.704, "b_ang": 2.704, "c_ang": 4.263, "alpha": 90.0, "beta": 90.0, "gamma": 120.0}, "bulk_modulus_at_fixed_shape_and_sites_GPa": 338}, "structures_r2SCAN": {"about": "The atoms are those nearest the guest, in Å from it, with z along the fault's normal.", "cell_ang": [[0.0, -9.727, 0.0], [9.465, 4.864, 0.0], [0.0, 0.0, 37.078]], "at_a_height_of_0.0_ang": ["Cr 0.000 0.000 0.000", "Ru 0.000 -1.079 -2.224", "Ru 0.000 -1.079 2.224", "Ru 1.332 -2.219 0.000", "Ru -1.332 -2.219 0.000", "Ru 1.353 1.193 -1.877", "Ru 1.353 1.193 1.877", "Ru -1.353 1.193 -1.877", "Ru -1.353 1.193 1.877", "Ru 0.000 2.617 0.000", "Ru 2.693 0.002 0.000", "Ru -2.693 0.002 0.000", "Ru 2.702 -1.086 -2.272", "Ru 2.702 -1.086 2.272", "Ru -2.702 -1.086 -2.272", "Ru -2.702 -1.086 2.272", "Ru -2.703 2.620 0.000", "Ru 2.703 2.620 0.000", "Ru 0.000 -3.660 -1.876", "Ru 0.000 -3.660 1.876", "Ru 1.349 0.036 -4.289", "Ru 1.349 0.036 4.289", "Ru -1.349 0.036 -4.289", "Ru -1.349 0.036 4.289", "Ru 0.000 2.284 -3.968", "Ru 0.000 2.284 3.968", "Ru -1.350 3.773 -2.272", "Ru -1.350 3.773 2.272", "Ru 1.350 3.773 -2.272", "Ru 1.350 3.773 2.272"], "at_the_reference": ["Cr 0.000 0.000 0.000", "Ru 0.000 1.117 2.381", "Ru 1.344 2.236 0.342", "Ru -1.344 2.236 0.342", "Ru -1.343 -1.488 -1.707", "Ru 1.343 -1.488 -1.707", "Ru 0.000 -2.614 0.333", "Ru -1.352 -1.120 2.038", "Ru 1.352 -1.120 2.038", "Ru 2.696 -0.002 0.003", "Ru -2.696 -0.002 0.003", "Ru 1.345 1.127 -2.053", "Ru -1.345 1.127 -2.053", "Ru 2.702 1.116 2.390", "Ru -2.703 -2.614 0.340", "Ru 0.000 -0.365 -3.758", "Ru 2.703 -2.614 0.340", "Ru -2.702 1.116 2.390", "Ru 0.000 3.371 -1.712", "Ru 0.000 3.731 2.040", "Ru 0.000 -3.727 -2.050", "Ru 1.351 -0.013 4.433", "Ru -1.351 -0.013 4.433", "Ru -1.351 -3.745 2.392", "Ru 1.351 -3.745 2.392", "Ru -2.704 -0.366 -3.761", "Ru 2.704 -0.366 -3.761", "Ru 4.055 2.245 0.340", "Ru -4.056 -1.490 -1.714", "Ru -4.055 2.245 0.340"]}, "notes_on_the_results": {"doubts": ["In PBEsol the largest moments at the main sites are 0, 0 and 0 μB, unlike r²SCAN's, so its energies are of another magnetic state.", "In RPBE the largest moments at the main sites are 0, 0 and 1.05 μB, unlike r²SCAN's, so its energies are of another magnetic state."]}, "run_times": ["r²SCAN relaxation of the perfect crystal, in the DFT code (2 atoms): 19 s on 8 vCPUs (AMD EPYC).", "a search of a boundary's structures on the learned potential PET-MAD (36 atoms): 39 s on 16 vCPUs (Intel Xeon).", "r²SCAN relaxation of a fault, with single points of it and of the perfect crystal, in the DFT code (36 atoms): 875 s on 16 vCPUs (AMD EPYC).", "a search of a guest's sites and forms on the learned potential PET-MAD (252 atoms): 132 s on 16 vCPUs (AMD EPYC).", "r²SCAN runs of the wide cell without a guest, in the DFT code, 2 runs (252 atoms): 779 to 3,319 s each on 16 vCPUs (Intel Xeon, Intel Xeon 6975P-C).", "r²SCAN relaxation and single point of a guest at one site, in the DFT code (252 atoms): 5,795 s on 32 vCPUs (Intel Xeon).", "r²SCAN relaxation and single point of a guest at one site, in the DFT code, 4 runs (252 atoms): 142 to 206 s each on one H100.", "PBEsol search for the perfect crystal's volume, in the DFT code (2 atoms): 7 s on 8 vCPUs (AMD EPYC).", "PBEsol single points on r²SCAN's structures, in the DFT code, 3 runs (252 atoms): 64 to 73 s each on one H100.", "RPBE search for the perfect crystal's volume, in the DFT code (2 atoms): 9 s on 8 vCPUs (AMD EPYC).", "RPBE single points on r²SCAN's structures, in the DFT code, 3 runs (252 atoms): 70 to 108 s each on one H100."]}